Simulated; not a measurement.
{"material": "R-3m NaTmS₂(0001) on Immm Sr₂PdO₃(001)", "family": "junctions of semiconductors and insulators", "design": {"substrate": "Sr2PdO3", "film": "NaTmS2", "fit": 1}, "method": "One abrupt interface between two stoichiometric slabs in vacuum, at 0 K, with the film strained to the substrate. Indices are on the axes of each space group's standard setting. Each crystal was relaxed beforehand in r²SCAN+rVV10 in VASP. The learned potential PET-MAD ranked its faces and endings, and with D3 chose the arrangement, and but for magnetic metals and some other magnets set the film's thinning and inner displacements and each slab's far face, which DFT holds as they are. r²SCAN+rVV10 in our DFT code (PAW, 480 eV, dipole correction) relaxed up to 6 Å on each side of the interface, and the same atoms of each slab alone, for up to three pairs of endings. The values are those of the pair with the highest work of separation less the cost of its two cuts, which is the potential's less what the bare slabs gain in DFT. Band edges are those of the unstrained bulk crystals in HSE06, plus any spin–orbit shift from r²SCAN in VASP, lined up by the atoms' potentials in each slab's middle, and followed to the interface along any field there.", "check_against_measurements": {"summary": "The valence offsets were compared with published measurements on 103 pairs, whatever face was measured, and the conduction offsets on 40, many of them derived from measured gaps. They were 0.91 and 0.93 eV off (root mean square). Half of the valence offsets were within 0.38 eV, but 19 missed by over 1 eV, and the worst by 3.9 eV. Sorted afterwards, those with a face that is said to be made neutral by a partly filled plane, or with a warning of a field, did no better than predicting no change, and those with a gap of over 6 eV were about 1.2 eV off. The work and the dipole are unchecked. About a fifth of the library was added after this comparison: most of its magnets, ordered alloys and semimetals, every crystal of over 24 atoms, and those with Pr, Nd or a noble gas.", "properties": {"valence offset": {"bar": "missed, with a mean error in a change of 0.92 eV, against a bar of 0.35 and 1.76 for predicting no change", "least_change_taken_as_resolved": "0.95 eV"}, "conduction offset": {"bar": "missed, with a mean error in a change of 0.70 eV, against a bar of 0.35 and 1.42 for predicting no change", "least_change_taken_as_resolved": "0.95 eV"}}}, "known_limit": "Where our DFT code holds a lanthanide's 4f shell in the core, it uses pslibrary's PAW files with an added f projector. That projector was set by agreement with VASP, so a repeat in VASP isn't wholly independent. Our DFT code often warns that a k-mesh, which is shifted off Γ, lacks the crystal's symmetry. For 107 bulk crystals with that warning, the HSE06 gaps were within 0.1 eV of VASP's. Its effect on the slabs is untested.", "warnings": ["The 4f electrons of Tm are held in the core, as for a trivalent atom, by pslibrary's PAW files with an added f projector that was set by agreement with VASP.", "Nothing tests how far the two crystals would react in time, or whether this interface could be grown. Other faces, endings or oxygen contents can give very different values."], "caution": "Some of these results are doubtful; see the notes after them.", "substrate": {"formula": "Sr2PdO3", "space_group": "Immm", "lattice_lengths_A": [3.518, 3.992, 12.779], "face": "(001)", "cells_in_the_ending": 1, "outer_planes_before_relaxing": "SrO, PdO at 2.0 Å", "on_the_relaxed_bare_face": "each element's outermost atom lies at a depth of 0.0 Å for O, 0.2 Å for Sr and 2.0 Å for Pd", "hse06_gap_eV": 2.03, "r2scan_rvv10_gap_without_spin_orbit_coupling_eV": 0.57, "spin_orbit_coupling_included": true, "bare_ionisation_energy_eV": 3.9, "bare_electron_affinity_eV": 1.87}, "film": {"formula": "NaTmS2", "space_group": "R-3m", "lattice_lengths_A": [3.896, 3.896, 19.649], "face": "(0001)", "cells_in_the_ending": 2, "outer_planes_before_relaxing": "Na, S₂ at 1.8 Å", "on_the_relaxed_bare_face": "each element's outermost atom lies at a depth of 0.0 Å for Na, 1.3 Å for S and 2.8 Å for Tm", "note": "The lattice lengths are the unstrained crystal's, and the bare levels the strained film's.", "hse06_gap_eV": 3.17, "r2scan_rvv10_gap_without_spin_orbit_coupling_eV": 2.67, "spin_orbit_coupling_included": true, "bare_ionisation_energy_eV": 3.99, "bare_electron_affinity_eV": 0.82}, "fit": "2 cells of NaTmS₂(0001) on 2 of Sr₂PdO₃(001), with [11-20] along [010], in 28.1 Å² and 72 atoms; the film is strained by +4.3% and +2.5% in the plane and −2.8% along its normal", "values": {"valence_offset_eV": -0.88, "conduction_offset_eV": 0.26, "work_of_separation_J_per_m2": 0.72, "shortest_distance_across_A": 2.13, "interface_dipole_eV": -0.79, "alignment": "straddling (type I), with the lower conduction edge in Sr₂PdO₃ and the higher valence edge in Sr₂PdO₃"}, "standard_errors": {}, "definitions": {"valence_offset_eV": "The film's valence edge less the substrate's.", "conduction_offset_eV": "The film's conduction edge less the substrate's.", "work_of_separation_J_per_m2": "The energy to part the interface into two relaxed slabs, with the film still strained.", "shortest_distance_across_A": "The shortest distance between an atom of the substrate and one of the film.", "interface_dipole_eV": "How far joining raises the film's levels against the substrate's, from where a common vacuum level puts them."}, "search": ["the learned potential PET-MAD, with D3's dispersion, relaxed 32 placings, and has a work of separation of 0.80 J/m² for this one", "Sr₂PdO₃ ends, before relaxing and in one cell of its face, in SrO, PdO at 2.0 Å", "NaTmS₂(0001) is made neutral by a partly filled outer plane, and ends, before relaxing and in 2 cells of its face, in Na, S₂ at 1.8 Å", "the potential has no spin, and was given Y in place of Tm"], "other_endings": [], "bonding": "shortest distance across 2.13 Å (Na–O, the film's atom first); contacts within 1.17 times their covalent radii and 0.7 Å of both atoms' shortest: Na–O 3.6 per nm² at 2.13 Å", "structure": {"cell_A": [[0.0, 3.992, 0.0], [-7.037, 0.0, 0.0], [0.0, 0.0, 57.6]], "symbols": "O Sr Pd O Sr O O Sr Pd O Sr O O Sr Pd O Sr O O Sr Pd O Sr O O Sr Pd O Sr O O Sr Pd O Sr O O Sr Pd O Sr O O Sr Pd O Sr O Na S S Tm Tm S S Na Na S S Tm Tm S S Na Na S S Tm Tm S S Na", "substrate_atoms": 48, "positions_from_the_learned_potential_A": [[-1.76, 2.0, 6.92], [-0.0, 3.99, 7.06], [-1.76, 1.99, 8.96], [-1.77, 3.99, 8.88], [-3.52, 3.99, 10.82], [-1.76, 1.99, 11.01], [-3.52, 3.99, 13.29], [-1.76, 2.0, 13.46], [-3.52, 3.99, 15.34], [-3.52, 2.0, 15.34], [-1.76, 2.0, 17.22], [-3.52, 3.99, 17.39], [-1.76, 2.0, 19.68], [-0.0, 0.0, 19.85], [-1.76, 2.0, 21.73], [-1.76, 3.99, 21.73], [-3.52, 3.99, 23.61], [-1.76, 2.0, 23.78], [-3.53, 0.0, 26.07], [-1.75, 2.0, 26.24], [-3.55, 0.0, 28.12], [-3.43, 2.0, 28.23], [-1.68, 2.0, 30.0], [-0.03, 0.0, 30.1], [-5.28, 2.0, 6.92], [-3.52, 3.99, 7.06], [-5.28, 1.99, 8.96], [-5.28, 3.99, 8.88], [-0.0, 3.99, 10.82], [-5.28, 1.99, 11.01], [-7.04, 3.99, 13.29], [-5.28, 2.0, 13.46], [-7.04, 3.99, 15.34], [-7.04, 2.0, 15.34], [-5.28, 2.0, 17.22], [-7.04, 3.99, 17.39], [-5.28, 2.0, 19.68], [-3.52, 0.0, 19.85], [-5.28, 2.0, 21.73], [-5.28, 3.99, 21.73], [-7.04, 3.99, 23.61], [-5.28, 2.0, 23.78], [-0.01, 3.99, 26.04], [-5.26, 2.0, 26.24], [-0.03, 0.0, 28.08], [-6.92, 2.0, 28.17], [-5.3, 2.0, 30.08], [-3.53, 0.0, 30.16], [-3.07, 0.03, 50.68], [-0.79, 0.03, 49.29], [-4.25, 2.02, 49.36], [-5.49, 0.02, 47.88], [-1.92, 2.02, 47.79], [-3.16, 0.03, 46.35], [-6.62, 2.02, 46.35], [-4.3, 2.02, 44.59], [-0.78, 0.03, 44.59], [-1.95, 2.02, 42.83], [-5.47, 0.03, 42.83], [-6.64, 2.02, 41.4], [-3.13, 0.03, 41.4], [-4.31, 2.02, 39.97], [-0.79, 0.03, 39.97], [-5.47, 0.03, 38.22], [-1.95, 2.02, 38.22], [-3.1, 0.02, 36.45], [-6.66, 2.02, 36.47], [-0.75, 0.02, 34.95], [-4.33, 2.02, 35.02], [-5.48, 0.03, 33.52], [-1.96, 2.02, 33.46], [-3.2, 0.02, 32.26]], "relaxed_positions_A": [[-1.76, 2.0, 6.92], [-0.0, 3.99, 7.06], [-1.76, 1.99, 8.96], [-1.77, 3.99, 8.88], [-3.52, 3.99, 10.82], [-1.76, 1.99, 11.01], [-3.52, 3.99, 13.29], [-1.76, 2.0, 13.46], [-3.52, 3.99, 15.34], [-3.52, 2.0, 15.34], [-1.76, 2.0, 17.22], [-3.52, 3.99, 17.39], [-1.76, 2.0, 19.68], [0.0, 0.0, 19.85], [-1.76, 2.0, 21.73], [-1.76, 3.99, 21.73], [-3.52, 3.99, 23.61], [-1.76, 2.0, 23.78], [-3.54, 0.0, 26.08], [-1.74, 2.0, 26.23], [-3.57, 0.0, 28.13], [-3.39, 2.0, 28.19], [-1.67, 2.0, 29.99], [-0.04, 0.0, 30.11], [-5.28, 2.0, 6.92], [-3.52, 3.99, 7.06], [-5.28, 1.99, 8.96], [-5.28, 3.99, 8.88], [-0.0, 3.99, 10.82], [-5.28, 1.99, 11.01], [-7.04, 3.99, 13.29], [-5.28, 2.0, 13.46], [-7.04, 3.99, 15.34], [-7.04, 2.0, 15.34], [-5.28, 2.0, 17.22], [-7.04, 3.99, 17.39], [-5.28, 2.0, 19.68], [-3.52, 0.0, 19.85], [-5.28, 2.0, 21.73], [-5.28, 3.99, 21.73], [-7.04, 3.99, 23.61], [-5.28, 2.0, 23.78], [-0.02, 3.99, 26.03], [-5.25, 2.0, 26.23], [-0.04, 0.0, 28.08], [-6.9, 2.0, 28.16], [-5.31, 2.0, 30.07], [-3.55, 0.0, 30.17], [-3.06, 0.02, 50.65], [-0.79, 0.02, 49.26], [-4.25, 2.01, 49.32], [-5.49, 0.01, 47.85], [-1.92, 2.01, 47.75], [-3.16, 0.02, 46.32], [-6.61, 2.01, 46.32], [-4.3, 2.01, 44.56], [-0.78, 0.02, 44.56], [-1.94, 2.01, 42.8], [-5.46, 0.02, 42.8], [-6.64, 2.01, 41.37], [-3.12, 0.02, 41.37], [-4.3, 2.01, 39.94], [-0.79, 0.02, 39.94], [-5.47, 0.02, 38.19], [-1.95, 2.01, 38.19], [-3.1, 0.02, 36.42], [-6.66, 2.01, 36.43], [-0.75, 0.02, 34.95], [-4.34, 2.01, 35.02], [-5.48, 0.02, 33.58], [-1.96, 2.01, 33.51], [-3.2, 0.01, 32.27]], "largest_force_eV_per_A": 0.023}, "notes_on_the_results": {"warnings": ["In the slab of NaTmS₂, the elements' potentials have shifted from the bulk's by amounts that differ by 0.34 eV, and their mean places its edges.", "NaTmS₂'s bare levels, and so the dipole, are those of its partly filled plane, and may be far from a real surface's. So may the line-up, where the crystals hardly bond."]}, "run_times": ["structure search with the learned potential PET-MAD and D3 (72 atoms): 161 s on 16 vCPUs (AMD EPYC).", "r²SCAN+rVV10 potentials and edges of a bulk crystal in our DFT code, 2 runs (4 to 6 atoms): 5 to 8 s each on 16 vCPUs (AMD EPYC, Intel Xeon).", "HSE06 band edges of a bulk crystal in our DFT code (6 atoms): 12 s on 16 vCPUs (AMD EPYC).", "HSE06 band edges of a bulk crystal in our DFT code (4 atoms): 19 s on 16 vCPUs (AMD EPYC).", "r²SCAN+rVV10 relaxation of a slab in our DFT code, 3 runs (24 to 72 atoms): 30 to 374 s each on 16 vCPUs (Intel Xeon).", "r²SCAN+rVV10 single point of a slab in our DFT code, 3 runs (24 to 72 atoms): 30 to 184 s each on 16 vCPUs (Intel Xeon)."]}